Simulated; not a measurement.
{"series": "Reactions of HfHF3 in the gas: exchange at Hf–F", "what_changes": "the other molecule", "about": "These values are gathered from the members' own records, and the series may have further members that aren't given here. A pair of members is compared in the methods that have both. The methods disagree on it if two put it in opposite orders, each by more than any stated margin, and it's otherwise too close to tell if one is within that margin. Signs are counted likewise. A percentage is null where the mean size is within the margin. Agreement between methods doesn't show that they're right.", "quantities": [{"quantity": "the reaction's enthalpy at 298 K, in kJ/mol", "methods_and_checks": ["Single points in def2-TZVPD in PySCF, on ωB97X-D3(BJ) structures (or in a few cases ωB97X-V's) that the learned potential OrbMol-v2 proposed, with harmonic thermal terms. Each is one reaction of free molecules in the gas, which was listed by rule, and the pair may react faster in another way. Against measurements on small molecules, ωB97M-V missed three of our five marks. Its reaction enthalpies are off by 7 kJ/mol on average (8%) in 27 cases with no transition metal, which passed, and by 20 (24%) in 14 with one, which missed. Its 16 rates of abstraction are off threefold on average, which passed. Its 12 other rates are off twentyfold, and their changes between like cases by 106%, which missed. The worst are its only two of transition metals: Ti(NMe2)4 with NH3 is ten million times too slow, for no known reason, and Fe(CO)4 with H2, which changes spin, 20,000 times too fast. Its 20 activation energies are off by 7 kJ/mol (42%), which missed. In that order CCSD(T), which lacks that Ti case, is off by 6%, 16%, elevenfold, eightfold and 21%. Four more cases have no calculated rate. Nearly all the rates are of silanes and germanes, and none is of Mo, W, Ru, Rh or Ir, nor of an exchange between centres, a silylation, an addition to an oxo or a transfer of O."], "members": [{"member": "HfHF3 + AlH3 → HfH2F2 + AlH2F", "note": "Its own record has doubts.", "ωB97M-V": 41.1, "PW6B95-D3(BJ)": 43.0, "PBE0-D3(BJ)": 45.2, "r²SCAN-D4": 47.0}, {"member": "HfHF3 + BH3 → HfH2F2 + BH2F", "note": "Its own record has doubts.", "ωB97M-V": 79.3, "PW6B95-D3(BJ)": 77.6, "PBE0-D3(BJ)": 78.9, "r²SCAN-D4": 85.9}, {"member": "HfHF3 + H2 → HfH2F2 + HF", "ωB97M-V": 217.8, "PW6B95-D3(BJ)": 221.0, "PBE0-D3(BJ)": 214.3, "r²SCAN-D4": 231.9}, {"member": "HfHF3 + SiH4 → HfH2F2 + SiH3F", "ωB97M-V": 105.1, "PW6B95-D3(BJ)": 108.0, "PBE0-D3(BJ)": 110.6, "r²SCAN-D4": 114.2}], "agreement": {"margin": 4.0, "all methods": {"on_each_member's_sign": {"agree": 4, "disagree": 0}, "on_each_pair's_order": {"agree": 6, "disagree": 0}}, "PW6B95-D3(BJ) against ωB97M-V": {"on_each_member's_sign": {"agree": 4, "disagree": 0}, "on_each_pair's_order": {"agree": 6, "disagree": 0}, "mean_difference": 1.57, "mean_absolute_difference_as_percent_of_the_mean_size": 2.2, "mean_absolute_difference_in_changes_between_members_as_percent_of_their_mean_size": 2.8}, "PBE0-D3(BJ) against ωB97M-V": {"on_each_member's_sign": {"agree": 4, "disagree": 0}, "on_each_pair's_order": {"agree": 6, "disagree": 0}, "mean_difference": 1.43, "mean_absolute_difference_as_percent_of_the_mean_size": 3.0, "mean_absolute_difference_in_changes_between_members_as_percent_of_their_mean_size": 5.7}, "r²SCAN-D4 against ωB97M-V": {"on_each_member's_sign": {"agree": 4, "disagree": 0}, "on_each_pair's_order": {"agree": 6, "disagree": 0}, "mean_difference": 8.93, "mean_absolute_difference_as_percent_of_the_mean_size": 8.1, "mean_absolute_difference_in_changes_between_members_as_percent_of_their_mean_size": 4.9}}}]}